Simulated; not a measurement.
{"property": "binding of a point defect to a dislocation", "host": "Nb", "host_structure": "bcc", "dislocation": "1/2⟨111⟩ edge dislocation", "burgers_vector": "1/2⟨111⟩, 2.83 Å long", "line": "⟨112⟩", "glide_plane": "{110}", "defect": "S in place of Nb", "series": ["Substitutes for Nb, and its vacancy, at the 1/2⟨111⟩ edge dislocation in Nb, by defect", "S in place of Nb at the dislocations of Nb, by dislocation", "Substitutional S at the 1/2⟨111⟩ edge dislocation in bcc elements, by host"], "definition": "The defect's energy in the perfect crystal less that at its best place found at the core, each over the same cell without it, so that a positive value means attraction. The defect is defined by the atoms added and removed, and may take any shape.", "cell": "A periodic cell of 414 atoms, 8.0 Å long along the line, has two straight dislocations of opposite sign. Each lies 20 Å from the nearest other, and the cell was strained to cancel its mean normal stresses across the line, which leaves shear stresses of up to 0.2 GPa. One dislocation takes the defect.", "method": "Plane-wave PAW DFT in our DFT code, at 0 K, with no vibrations or spin–orbit coupling. Every run has a cutoff of 330 eV (the middle of its fade, and below the program's default for many elements) and Gaussian smearing of 0.25 eV. PBEsol relaxed the structures, at its own lattice. The values in r²SCAN and RPBE are single points on those, scaled to each one's own volume. Each supercell's energy follows our DFT code's search for lower electronic states, magnetic ones included. The reference is a perfect supercell of 216 atoms with the same length along the line. Forces are under 0.02 eV/Å, with the atoms over 11 Å across the line from the defect held, on a 1×1×2 k-mesh that is shifted by a quarter step. Half-shifted meshes of 2×2×8 and 3×3×8 in the two cells, run from the same moments with no new search, change PBEsol's binding by +0.09 eV, which is added to each method's value. They also decide between places within 0.08 eV.", "search": "At the core the learned potential PET-MAD made 47 relaxations, from unlike sites and from random leaps. DFT relaxed 6 structures: the lowest of those and some sites picked for their strain or bonding. The perfect crystal was searched likewise, with 1 in DFT.", "known_errors": "This kind of calculation narrowly missed its check against measurements. r²SCAN gave 9 of 13 bindings within a factor of 1.5 (median error 18%), while H in Al, N in Fe, O in Ta and Ag in Al were 36 to 70% too weak. Differences between like cases had 13 of 16 signs right, but a median error of 53%, where 50% was allowed. That covers only the hosts Al, Fe, Ni, Cu, Ag, Ta and W. In a test with embedded-atom potentials, this cell bound a vacancy 8% more strongly in W and 2% more strongly in Fe than a cell over twice as wide. In 5 DFT repeats, a line at least half as long again changed the binding by 0.015 eV (3%) on average. In 11 random cases, a search twice as wide and from another seed changed none by over 0.03 eV (3%). On nine bindings in Al, Cu, Mo and W, eight of them in smaller cells, r²SCAN in VASP differed by 0.012 eV (2%) on average, and by at most 0.035 eV (9%). On 27 in Al, Nb and Ta it differed by 0.029 eV (4%) on average, and most for Fe, whose moments differed too: by 0.12 eV (14%) in Ta, and by 0.23 eV in Nb, where our DFT code found no binding. In 58 tests of r²SCAN, PBEsol and RPBE on small cells, these settings gave forces within 0.5% of those at 600 eV with the default cores.", "binding_energy_eV": {"PBEsol": 1.31, "r²SCAN": 1.32, "RPBE": 1.25}, "agreement": "All find attraction. They span 0.07 eV, or 5% of their mean size.", "by_place": {"about": "PBEsol's binding at each unlike place that it relaxed, on the relaxations' mesh, plus the finer meshes' change of the best place's binding. So the other rows can be 0.1 eV off.", "columns": ["x from the core's middle (Å)", "y", "the clean site's volume (% over the crystal's)", "nearest atoms", "binding (eV)"], "rows": [[-0.1, -1.0, -3.1, "10 Nb at 2.44–3.03 Å", 1.31], [0.8, -0.9, -3.5, "8 Nb at 2.43–2.93 Å", 1.3], [-1.1, -0.9, -3.5, "8 Nb at 2.43–2.91 Å", 1.3], [-2.0, -1.0, -3.3, "10 Nb at 2.44–3.04 Å", 1.22], [1.0, 2.1, 12.2, "6 Nb at 2.51–2.67 Å", 0.41], [13.6, 0.1, 0.1, "10 Nb at 2.56–3.17 Å", -0.02, "between the dislocations"]]}, "structures_in_PBEsol": {"about": "Of the main states. Atoms are given in Å from the guest, with z along the line, and at the core y normal to {110}. The crystal's nearest neighbours are 2.83 Å apart. A Löwdin charge depends on its basis, and suits only a comparison of the two places.", "clean_core": {"atoms_unlike_the_crystal's_by_common_neighbour_analysis_in_8.02_ang_of_line": {"other": 13}}, "at_the_core": {"ang_from_the_core's_middle": 1.0, "side": "the extra half-plane's (compressed)", "clean_site's_Voronoi_volume_percent_over_the_crystal's": -3.1, "nearest_atoms": "10 Nb at 2.44–3.03 Å", "ang_off_its_site": 0.3, "host_atoms_that_moved_over_0.3_bonds": 0, "Lowdin_charge_e": 0.0, "moment_added_to_the_cell_muB": 0.0, "atoms": ["S 0.00 0.00 0.00", "Nb -2.39 0.49 -0.07", "Nb 2.39 0.47 0.08", "Nb -0.89 -2.05 1.34", "Nb 0.88 -2.06 -1.34", "Nb 0.83 0.25 2.72", "Nb -0.82 0.25 -2.73", "Nb 0.52 2.65 1.33", "Nb -0.54 2.65 -1.33", "Nb -1.81 -2.02 -1.33", "Nb 1.81 -2.04 1.33", "Nb -1.67 0.36 2.57", "Nb 1.68 0.35 -2.57", "Nb 2.74 2.85 -1.28", "Nb -2.75 2.87 1.29"]}, "in_the_perfect_crystal": {"nearest_atoms": "10 Nb at 2.55–3.18 Å", "ang_off_its_site": 0.44, "host_atoms_that_moved_over_0.3_bonds": 0, "Lowdin_charge_e": -0.1, "moment_added_to_the_cell_muB": 0.0, "atoms": ["S 0.00 0.00 0.00", "Nb -2.54 0.02 0.21", "Nb -0.58 0.01 -2.50", "Nb -0.54 -2.22 1.54", "Nb 1.30 -2.21 -1.05", "Nb -0.55 2.24 1.54", "Nb 1.29 2.23 -1.04", "Nb -1.52 -2.25 -1.11", "Nb -1.53 2.28 -1.12", "Nb 1.31 0.01 2.86", "Nb 3.16 0.01 0.28", "Nb -1.55 0.01 2.86", "Nb 2.27 0.01 -2.43", "Nb 2.30 -2.32 1.62", "Nb 2.30 2.34 1.62", "Nb -3.44 0.01 -2.47"]}}, "run_times": ["PBEsol relaxation of the host alone in the dipole's cell, with a search for lower electronic states, in our DFT code (414 atoms): 116 s on one H200.", "a search of a defect's sites and shapes, with the learned potential PET-MAD, 2 runs (216 to 414 atoms): 113 to 230 s each on 16 vCPUs (AMD EPYC).", "PBEsol relaxation of the defect in the dipole's cell, with a search for lower electronic states, in our DFT code, 6 runs (414 atoms): 79 to 92 s each on one H100.", "PBEsol single point of the host alone in the dipole's cell, on a finer mesh, in our DFT code (414 atoms): 38 s on one H200.", "PBEsol single point of the defect in the dipole's cell, on a finer mesh, in our DFT code, 3 runs (414 atoms): 34 to 35 s each on one H100.", "r²SCAN single point of the defect in the dipole's cell, with a search for lower electronic states, in our DFT code (414 atoms): 125 s on one H100.", "r²SCAN single point of the host alone in the dipole's cell, with a search for lower electronic states, in our DFT code (414 atoms): 129 s on one H200.", "RPBE single point of the defect in the dipole's cell, with a search for lower electronic states, in our DFT code (414 atoms): 69 s on one H100.", "RPBE single point of the host alone in the dipole's cell, with a search for lower electronic states, in our DFT code (414 atoms): 71 s on one H200.", "PBEsol relaxation of the host alone in the perfect supercell, with a search for lower electronic states, in our DFT code (216 atoms): 700 s on 16 vCPUs (AMD EPYC).", "PBEsol relaxation of the defect in the perfect supercell, with a search for lower electronic states, in our DFT code (216 atoms): 32 s on one H100.", "PBEsol single point of the host alone in the perfect supercell, on a finer mesh, in our DFT code (216 atoms): 21 s on one H100.", "PBEsol single point of the defect in the perfect supercell, on a finer mesh, in our DFT code (216 atoms): 21 s on one H100.", "r²SCAN single point of the defect in the perfect supercell, with a search for lower electronic states, in our DFT code (216 atoms): 41 s on one H100.", "r²SCAN single point of the host alone in the perfect supercell, with a search for lower electronic states, in our DFT code (216 atoms): 1,502 s on 16 vCPUs (AMD EPYC).", "RPBE single point of the defect in the perfect supercell, with a search for lower electronic states, in our DFT code (216 atoms): 24 s on one H100.", "RPBE single point of the host alone in the perfect supercell, with a search for lower electronic states, in our DFT code (216 atoms): 779 s on 16 vCPUs (AMD EPYC)."]}